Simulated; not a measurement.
{"material": "P6₃/mmc Co(0001) on Fm-3m SrF₂(111)", "family": "metals on semiconductors and insulators", "design": {"substrate": "SrF2", "film": "Co", "fit": 1}, "method": "One abrupt interface between two stoichiometric slabs in vacuum, at 0 K, with the film strained to the substrate. Indices are on the axes of each space group's standard setting. Each crystal was relaxed beforehand in r²SCAN+rVV10 in VASP. The learned potential PET-MAD ranked its faces and endings, and with D3 chose the arrangement, and but for magnetic metals and some other magnets set the film's thinning and inner displacements and each slab's far face, which DFT holds as they are. r²SCAN+rVV10 in our DFT code (PAW, 480 eV, dipole correction) relaxed up to 6 Å on each side of the interface, and the same atoms of each slab alone, for up to three pairs of endings. The values are those of the pair with the highest work of separation less the cost of its two cuts, which is the potential's less what the bare slabs gain in DFT. Band edges are those of the unstrained bulk crystals in HSE06, plus any spin–orbit shift from r²SCAN in VASP, lined up by the atoms' potentials in each slab's middle, and followed to the interface along any field there.", "check_against_measurements": {"summary": "The barriers were compared with published measurements on 249 pairs, whatever face was measured and with a pair's two barriers related by its measured gap, and were 0.45 eV off for electrons and 0.53 for holes (root mean square), with the largest misses on wide gaps. Their differences between two substrates under one metal beat predicting none, though for electrons only narrowly without the gaps of over 5 eV, but those between two metals on one substrate didn't: they were 0.44 eV off against 0.38, though 70% of those measured at 0.2 eV or more had the right sign. The works were compared with those of 62 pairs, mostly from liquid drops on ceramics or glass and then raised by 28% (the median by which the solid metals' calculated surface energies exceed their liquids' measured surface tensions), and were 0.76 J/m² too high on average, most of all on nitrides, SiC and diamond, and their differences were worse than predicting none (1.04 against 0.54 J/m²). The dipole is unchecked. Where two metals' barriers were calculated to differ by 0.65 eV or more, the measured difference was typically a third of that, so a ranking of metals is the calculation's, and may not hold in real contacts. The 25 electron barriers that were calculated at 0.6 eV or less, with 1.5 eV or more for holes, were 0.5 eV too low on average. About a fifth of the library was added after this comparison: most of its magnets, ordered alloys and semimetals, every crystal of over 24 atoms, and those with Pr, Nd or a noble gas. Eleven electron barriers with those metals, seven of them Cr's, were then 0.77 eV off, or 0.43 without Cr on BN, which was 2.2 eV too low. Three more were stopped unfinished.", "properties": {"electron barrier": {"bar": "missed, with an error in a change of substrate of 0.63 eV, against a bar of 0.40 and 1.31 for predicting no change", "least_change_taken_as_resolved": "0.65 eV"}, "hole barrier": {"bar": "missed, with an error in a change of substrate of 0.80 eV, against a bar of 0.40 and 1.71 for predicting no change", "least_change_taken_as_resolved": "0.8 eV"}}, "failed": {"a barrier's change between two metals on one substrate": "an error of 0.44 eV, against a bar of 0.40 and 0.38 for predicting no change", "work of separation": "an error in a change of 1.04 J/m², against a bar of 0.45 and 0.54 for predicting no change"}}, "known_limit": "Against measurements of liquid metals on crystals with a gap, this method's works of separation did worse than predicting no change. They are those of ideal, clean faces, and can be many times the measured ones, above all on diamond, SiC and nitrides. Our DFT code often warns that a k-mesh, which is shifted off Γ, lacks the crystal's symmetry. For 107 bulk crystals with that warning, the HSE06 gaps were within 0.1 eV of VASP's. Its effect on the slabs is untested.", "warnings": ["Nothing tests how far the two crystals would react in time, or whether this interface could be grown. Other faces, endings or oxygen contents can give very different values."], "substrate": {"formula": "SrF2", "space_group": "Fm-3m", "lattice_lengths_A": [5.774, 5.774, 5.774], "face": "(111)", "cells_in_the_ending": 1, "outer_planes_before_relaxing": "F, Sr at 0.8 Å, F at 1.7 Å", "on_the_relaxed_bare_face": "each element's outermost atom lies at a depth of 0.0 Å for F and 0.8 Å for Sr", "hse06_gap_eV": 9.07, "r2scan_rvv10_gap_without_spin_orbit_coupling_eV": 7.5, "spin_orbit_coupling_included": true, "bare_ionisation_energy_eV": 9.41, "bare_electron_affinity_eV": 0.34}, "film": {"formula": "Co", "space_group": "P6_3/mmc", "lattice_lengths_A": [2.466, 2.466, 4.003], "face": "(0001)", "cells_in_the_ending": 1, "outer_planes_before_relaxing": "Co, Co at 2.0 Å", "note": "The lattice lengths are the unstrained crystal's, and the bare levels the strained film's.", "bare_work_function_eV": 5.29}, "fit": "3 cells of Co(0001) on 1 of SrF₂(111), with [01-10] along [10-1], in 14.4 Å² and 36 atoms; the film is strained by −4.4% and −4.4% in the plane and +4.9% along its normal", "values": {"electron_barrier_eV": 2.99, "hole_barrier_eV": 6.09, "work_of_separation_J_per_m2": 0.75, "shortest_distance_across_A": 2.09, "interface_dipole_eV": 1.97}, "standard_errors": {}, "definitions": {"electron_barrier_eV": "The substrate's conduction edge less the Fermi level.", "hole_barrier_eV": "The Fermi level less the substrate's valence edge.", "work_of_separation_J_per_m2": "The energy to part the interface into two relaxed slabs, with the film still strained.", "shortest_distance_across_A": "The shortest distance between an atom of the substrate and one of the film.", "interface_dipole_eV": "How far joining raises the film's levels against the substrate's, from where a common vacuum level puts them."}, "search": ["the learned potential PET-MAD, with D3's dispersion, relaxed 32 placings, and has a work of separation of 0.74 J/m² for this one", "SrF₂ ends, before relaxing and in one cell of its face, in F, Sr at 0.8 Å, F at 1.7 Å", "Co ends, before relaxing and in one cell of its face, in Co, Co at 2.0 Å", "the potential has no spin, and was given Ni in place of Co", "in the search, ferromagnetic Co kept its bulk's structure throughout"], "other_endings": [], "bonding": "shortest distance across 2.09 Å (Co–F, the film's atom first); contacts within 1.17 times their covalent radii and 0.7 Å of both atoms' shortest: Co–F 6.9 per nm² at 2.09 Å, Co–Sr 6.9 per nm² at 3.28 Å", "structure": {"cell_A": [[4.083, 0.0, 0.0], [-2.041, 3.536, 0.0], [0.0, 0.0, 44.8]], "symbols": "F Sr F F Sr F F Sr F F Sr F F Sr F F Sr F Co Co Co Co Co Co Co Co Co Co Co Co Co Co Co Co Co Co", "substrate_atoms": 18, "positions_from_the_learned_potential_A": [[0.0, 0.0, 6.92], [2.04, 1.18, 7.74], [0.0, 2.36, 8.57], [2.04, 1.18, 10.21], [-0.0, 2.36, 11.05], [0.0, 0.0, 11.89], [0.0, 2.36, 13.56], [0.0, 0.0, 14.39], [2.04, 1.18, 15.22], [0.0, 0.0, 16.89], [2.04, 1.18, 17.72], [0.0, 2.36, 18.56], [2.04, 1.18, 20.22], [-0.0, 2.35, 21.04], [2.04, 3.53, 21.9], [0.0, 2.36, 23.56], [-2.04, 3.53, 24.36], [2.05, 1.18, 25.2], [-1.35, 2.38, 37.88], [0.01, 0.02, 35.78], [-1.35, 2.38, 33.68], [0.01, 0.02, 31.58], [-1.35, 2.38, 29.48], [0.01, 0.02, 27.39], [2.73, 0.02, 37.88], [2.05, 1.2, 35.78], [2.73, 0.02, 33.68], [2.05, 1.2, 31.58], [2.73, 0.02, 29.48], [2.05, 1.2, 27.39], [0.69, 1.2, 37.88], [0.01, 2.38, 35.78], [0.69, 1.2, 33.68], [0.01, 2.38, 31.58], [0.69, 1.2, 29.48], [0.01, 2.38, 27.39]], "relaxed_positions_A": [[0.0, 0.0, 6.92], [2.04, 1.18, 7.74], [0.0, 2.36, 8.57], [2.04, 1.18, 10.21], [-0.0, 2.36, 11.05], [0.0, 0.0, 11.89], [0.0, 2.36, 13.56], [0.0, 0.0, 14.39], [2.04, 1.18, 15.22], [0.0, 0.0, 16.89], [2.04, 1.18, 17.72], [0.0, 2.36, 18.56], [2.04, 1.18, 20.22], [0.0, 2.36, 21.04], [2.04, 3.54, 21.87], [0.0, 2.36, 23.51], [-2.04, 3.54, 24.34], [2.04, 1.18, 25.07], [-1.36, 2.38, 37.84], [0.01, 0.02, 35.74], [-1.36, 2.38, 33.64], [0.01, 0.02, 31.56], [-1.36, 2.35, 29.53], [0.01, 0.02, 27.62], [2.73, 0.02, 37.84], [2.05, 1.2, 35.74], [2.73, 0.02, 33.64], [2.05, 1.2, 31.68], [2.71, 0.05, 29.53], [2.05, 1.2, 27.17], [0.69, 1.2, 37.84], [0.01, 2.38, 35.74], [0.69, 1.2, 33.64], [0.01, 2.38, 31.58], [0.72, 1.21, 29.53], [0.01, 2.37, 27.58]], "largest_force_eV_per_A": 0.058}, "run_times": ["structure search with the learned potential PET-MAD and D3 (36 atoms): 81 s on 16 vCPUs (AMD EPYC).", "r²SCAN+rVV10 potentials and edges of a bulk crystal in our DFT code (3 atoms): 8 s on 16 vCPUs (Intel Xeon).", "HSE06 band edges of a bulk crystal in our DFT code (3 atoms): 9 s on 16 vCPUs (Intel Xeon).", "r²SCAN+rVV10 relaxation of a slab in our DFT code, 3 runs (18 to 36 atoms): 13 to 428 s each on 16 vCPUs (AMD EPYC, Intel Xeon).", "r²SCAN+rVV10 single point of a slab in our DFT code, 3 runs (18 to 36 atoms): 27 to 174 s each on 16 vCPUs (AMD EPYC)."]}